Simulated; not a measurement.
{"property": "cleavage with guests", "host": "Cu", "host_structure": "fcc", "plane": "(1 0 0)", "guest": "Ru on Cu sites", "coverage": "3.92 per nm², which is 1 in 4 of the plane's own cells", "series": ["The cleavage of fcc Cu on (1 0 0), with guests on Cu sites, 1 in 4 cells", "The cleavage of fcc Cu on (1 0 0), with Ru on Cu sites"], "definition": "The guests lie in an ordered sheet at the cut. The work of separation is the energy to part the crystal at a cut, per unit area, and so is the sum of the two new faces' energies. The rigid one moves the two sides apart with no atom relaxed, and the traction is its slope with the opening. The relaxed work's change for each guest is the guest's energy on the new face less that in the crystal, which is the segregation energy in Rice and Wang's theory of embrittlement. A negative one weakens the crystal. The number of guests is fixed, as in a fast fracture, and every cell is neutral. The relaxed work takes them from their lowest form in the crystal to their lowest on a face, and the rigid one parts the crystal as it has relaxed around them. The rigid values are those of one cut. The cut one layer further along, or one that leaves the guests on the other half, can be weaker. Other defects of the same atoms in the crystal, such as an interstitial guest beside a vacancy, weren't searched, and may be lower. The z axis is the plane's normal, so a slab's upper face is (1 0 0).", "method": "r²SCAN in VASP 6.6.1 (a patched build), on 32 sites that are 14.3 Å thick, in a cell of 5.05 × 5.05 Å, with about 12.5 Å of vacuum once they're apart. The learned potential PET-MAD ranked the plane's cuts, of which r²SCAN's lowest was taken, and searched the clean faces for a reconstruction in this cell. It then relaxed the guest from the faces' outermost Cu sites, and from each sort of Cu site in the crystal, in 22 relaxations. r²SCAN relaxed the lowest forms, and every value and structure here is DFT's. In the crystal the plane's lattice and the cell's lean were held, and its height relaxed on the coarser mesh, so the traction at no opening isn't quite zero. Moments were tried with the guest in the crystal and on a face. Proposed forms in which a layer peels off, or a whole dense plane of a clean face slides onto other sites, were left out, since in a metastable crystal they begin another phase. The slab's middle, with 8 of its atoms, was held as in the crystal. The rest was relaxed on 36 k-points, and the energy is on 121 k-points, with Methfessel–Paxton smearing of 0.3 eV and, where its faces differ, a dipole correction. A relaxation had that only if the slab has a gap and its two vacuum levels differ by over 1 eV. The closed cell has the same points in the plane, and its cut was opened by lengthening its third vector, with fewer points along that as it opens, which can move the curve's tail by up to 3% of the work. All values are from plane waves to 600 eV and the PAW datasets Cu_GW and Ru_sv_GW. Stresses were corrected for the basis's Pulay stress. The clean cells were run without spin. PBEsol, RPBE and r²SCAN+rVV10 repeated the key energies, and the traction at r²SCAN's peak, as single points on its structures, strained to their own lattices, but for r²SCAN+rVV10, which is on r²SCAN's. The other functionals had the starting moments of r²SCAN's magnetic states, and tried no others. Bader's charges are from critic2. Neighbours are listed out to 3.08 Å, or to 1.22 times the nearest one's distance if that is more, and gaps are those on the k-mesh. There is no spin–orbit coupling, zero-point motion or temperature.", "known_errors": "On the cases calculated so far, the main method missed its check against published measurements, most of them taken from abstracts or at second hand: against solutes' measured enthalpies of segregation to elements' surfaces, the sign was right in 63 of 69. The size was off by 85% (0.33 eV) at the median of 30, and typically 1.7 times the measured one, and the order was right in 87% of the pairs whose measurements differ by over 30%. In a few tests, a finer k-mesh, a thicker slab or single points in a second code, our DFT code, moved a guest's change in the relaxed work by about 0.01 eV, or under 1% of its cell's work. A harder search of 9 random cases moved none by over 0.01 eV. Those forms are included, but a face, or a guest on a site, may have a lower one too. The changes in the rigid work and the traction depend far more on the guest's form, and on how it lies to the cut: with N in AlN, two equally low forms give the first as 0.0 and −1.0 eV. ", "doubts": ["Some of these results are doubtful; see the notes after them."], "change_in_the_relaxed_work_eV_per_guest": {"r2SCAN": 0.5, "PBEsol": 0.69, "RPBE": 0.68, "r2SCAN+rVV10": 0.51}, "agreement_on_that_change": "The methods agree on the sign. They span 0.19 eV, or 32% of their mean size.", "change_in_the_relaxed_work_percent": {"r2SCAN": 9.0, "PBEsol": 11.9, "RPBE": 16.2, "r2SCAN+rVV10": 7.9}, "change_in_the_rigid_work_eV_per_guest": {"r2SCAN": 0.53, "PBEsol": 0.71, "RPBE": 0.69, "r2SCAN+rVV10": 0.56}, "change_in_the_peak_traction_percent": {"r2SCAN": 10.9, "PBEsol": 12.0, "RPBE": 15.6, "r2SCAN+rVV10": 10.4}, "agreement_on_the_traction's_change": "The methods agree on the sign. They span 5.2 percentage points, or 43% of their mean size.", "relaxed_work_of_separation_J_per_m2": {"with_guests": {"r2SCAN": 3.79, "PBEsol": 4.08, "RPBE": 2.89, "r2SCAN+rVV10": 4.39}, "clean": {"r2SCAN": 3.48, "PBEsol": 3.64, "RPBE": 2.49, "r2SCAN+rVV10": 4.07}}, "peak_traction_GPa": {"with_guests": {"r2SCAN": 26.1, "PBEsol": 27.9, "RPBE": 21.1, "r2SCAN+rVV10": 27.9}, "clean": {"r2SCAN": 23.5, "PBEsol": 24.9, "RPBE": 18.2, "r2SCAN+rVV10": 25.2}}, "cut": {"bonds_broken_in_the_cell": "16 Cu–Cu of 2.53 Å", "outermost_atoms": "4 Cu on both faces", "gap_between_its_atomic_planes_ang": 1.79}, "perfect_crystal_r2SCAN": {"space_group": "Fm-3m (225)", "conventional_cell_to_which_the_indices_refer": {"a_ang": 3.573}, "atoms": [{"element": "Cu", "neighbours_ang": "12 Cu at 2.527", "bader_charge_e": 0.0}]}, "guest_in_the_crystal_r2SCAN": {"distance_from_the_cut's_middle_ang": 0.92, "neighbours_ang": "4 Cu at 2.527, 8 Cu at 2.569", "bader_charge_e": -0.26, "expansion_along_the_normal_on_the_coarser_mesh_ang": 0.12, "that_on_the_finer_mesh_estimated_from_its_remaining_stress_ang": 0.09, "starts_on_the_coarser_mesh": [{"start": "one of the search's", "ended": "as the one given"}], "structure": {"cell_ang": [[5.053, 0.0, 0.0], [0.0, 5.053, 0.0], [0.0, 0.0, 14.416]], "atoms_ang": ["Cu 1.272 1.272 0.933", "Cu 2.527 2.527 2.734", "Cu 3.791 3.791 4.517", "Cu 5.053 5.053 6.307", "Cu 6.316 6.316 8.097", "Cu 7.580 7.580 9.880", "Cu 8.835 8.835 11.681", "Cu 1.272 3.781 0.933", "Cu 2.527 5.053 2.725", "Cu 3.791 6.316 4.517", "Cu 5.053 7.580 6.307", "Cu 6.316 8.844 8.097", "Cu 7.580 10.107 9.889", "Cu 8.835 11.379 11.681", "Cu 10.107 12.634 13.515", "Cu 3.781 1.272 0.933", "Cu 5.053 2.527 2.725", "Cu 6.316 3.791 4.517", "Cu 7.580 5.053 6.307", "Cu 8.844 6.316 8.097", "Cu 10.107 7.580 9.889", "Cu 11.379 8.835 11.681", "Cu 12.634 10.107 13.515", "Cu 3.781 3.781 0.933", "Cu 5.053 5.053 2.721", "Cu 6.316 6.316 4.517", "Cu 7.580 7.580 6.307", "Cu 8.844 8.844 8.097", "Cu 10.107 10.107 9.893", "Cu 11.379 11.379 11.681", "Cu 12.634 12.634 13.515", "Ru 10.107 10.107 13.515"]}}, "guest_on_a_face_r2SCAN": {"face": "upper", "height_over_the_host's_outermost_atom_ang": 0.08, "neighbours_ang": "4 Cu at 2.529, 4 Cu at 2.583", "bader_charge_e": -0.12, "moment_muB": 1.39, "work_function_eV": {"upper_face": 4.73, "lower_face": 4.56}, "moment_muB_per_cell": 1.58, "starts_on_the_coarser_mesh": [{"start": "one of the search's", "energy_eV": 0.11, "face": "upper", "height_over_the_host's_outermost_atom_ang": 0.04, "neighbours_ang": "4 Cu at 2.527, 4 Cu at 2.549"}, {"start": "a trial of moments", "ended": "as the one given"}], "structure": {"cell_ang": [[5.053, 0.0, 0.0], [0.0, 5.053, 0.0], [0.0, 0.0, 25.0]], "atoms_ang": ["Cu 1.263 1.263 6.298", "Cu 2.526 2.527 8.029", "Cu 3.790 3.790 9.823", "Cu 5.053 5.053 11.610", "Cu 6.316 6.317 13.397", "Cu 7.580 7.580 15.184", "Cu 8.841 8.841 16.977", "Cu 1.263 3.790 6.298", "Cu 2.526 5.053 8.030", "Cu 3.790 6.317 9.823", "Cu 5.053 7.580 11.610", "Cu 6.316 8.843 13.397", "Cu 7.580 10.107 15.182", "Cu 8.841 11.373 16.977", "Cu 10.107 12.633 18.721", "Cu 3.790 1.263 6.298", "Cu 5.053 2.527 8.030", "Cu 6.316 3.790 9.823", "Cu 7.580 5.053 11.610", "Cu 8.843 6.317 13.397", "Cu 10.107 7.580 15.182", "Cu 11.372 8.841 16.977", "Cu 12.633 10.107 18.721", "Cu 3.790 3.790 6.298", "Cu 5.053 5.053 8.029", "Cu 6.316 6.317 9.823", "Cu 7.580 7.580 11.610", "Cu 8.843 8.843 13.397", "Cu 10.107 10.107 15.184", "Cu 11.372 11.373 16.977", "Cu 12.633 12.633 18.757", "Ru 10.107 10.107 18.839"]}}, "clean_slab_r2SCAN": {"work_function_eV": 4.56, "largest_move_from_the_crystal's_sites_ang": 0.03}, "rigid_opening_with_guests_r2SCAN": {"columns": ["opening_ang", "energy_J_per_m2", "traction_GPa", "largest_moment_muB"], "rows": ["0 | 0.0 | 0.94 | –", "0.25 | 0.296 | 19.9 | –", "0.45 | 0.76 | 25.6 | –", "0.56 | 1.044 | 26.1 | 0.7", "0.65 | 1.279 | 25.8 | 0.79", "0.9 | 1.894 | 22.7 | 1.03", "1.4 | 2.804 | 13.8 | 1.25", "2.2 | 3.498 | 4.97 | 1.31", "apart | 3.845 | – | 1.32"]}, "rigid_opening_clean_r2SCAN": {"columns": ["opening_ang", "energy_J_per_m2", "traction_GPa"], "rows": ["0 | 0.0 | 0.1", "0.25 | 0.249 | 17.7", "0.45 | 0.664 | 22.7", "0.58 | 0.967 | 23.5", "0.65 | 1.13 | 23.3", "0.9 | 1.684 | 20.7", "1.4 | 2.515 | 12.8", "2.2 | 3.167 | 4.8", "apart | 3.513 | –"]}, "notes_on_the_results": {"doubts": ["From either of two starts, a single point for PBEsol's value kept under half the moments of the state that it repeats, so it may be another magnetic state's.", "From either of two starts, a single point for RPBE's value kept under half the moments of the state that it repeats, so it may be another magnetic state's."]}, "run_times": ["r²SCAN relaxation of the crystal, in VASP (1 atoms): 227 s on 16 vCPUs (AMD EPYC).", "a search of cuts and their faces on the learned potential PET-MAD (8 atoms): 60 s on 16 vCPUs (AMD EPYC).", "r²SCAN relaxation of a slab, in VASP (8 atoms): 139 s on 16 vCPUs (AMD EPYC).", "r²SCAN relaxation of a slab, from a shake, in VASP (8 atoms): 301 s on 16 vCPUs (AMD EPYC).", "a search of faces in a wider cell on the learned potential PET-MAD (32 atoms): 388 s on 16 vCPUs (AMD EPYC).", "r²SCAN relaxation of a slab, in VASP, 3 runs (32 atoms): 657 to 2,946 s each on 32 vCPUs (AMD EPYC).", "r²SCAN relaxation of a slab, from a shake, in VASP (32 atoms): 2,096 s on 32 vCPUs (AMD EPYC).", "a search of a guest's sites on the learned potential PET-MAD (32 atoms): 78 s on 16 vCPUs (Intel Xeon).", "r²SCAN single point of the closed cell, in VASP, 3 runs (32 atoms): 682 to 810 s each on 32 vCPUs (AMD EPYC).", "r²SCAN single point of a slab, in VASP, 4 runs (32 atoms): 613 to 2,368 s each on 32 vCPUs (AMD EPYC, Intel Xeon).", "r²SCAN single point of a partly opened cut, in VASP, 14 runs (32 atoms): 439 to 2,538 s each on 32 vCPUs (AMD EPYC, Intel Xeon).", "PBEsol relaxation of the crystal, in VASP (1 atoms): 38 s on 16 vCPUs (AMD EPYC).", "PBEsol single point of the closed cell, in VASP, 2 runs (32 atoms): 482 to 526 s each on 32 vCPUs (AMD EPYC).", "PBEsol single point of a slab, in VASP, 6 runs (32 atoms): 492 to 3,172 s each on 32 vCPUs (AMD EPYC, Intel Xeon).", "PBEsol single point of a partly opened cut, in VASP, 3 runs (32 atoms): 432 to 1,587 s each on 32 vCPUs (AMD EPYC).", "RPBE relaxation of the crystal, in VASP (1 atoms): 43 s on 16 vCPUs (AMD EPYC).", "RPBE single point of the closed cell, in VASP, 2 runs (32 atoms): 410 to 542 s each on 32 vCPUs (AMD EPYC, Intel Xeon).", "RPBE single point of a slab, in VASP, 4 runs (32 atoms): 596 to 2,559 s each on 32 vCPUs (AMD EPYC).", "RPBE single point of a partly opened cut, in VASP, 3 runs (32 atoms): 307 to 2,364 s each on 32 vCPUs (AMD EPYC, Intel Xeon).", "r²SCAN+rVV10 single point of the closed cell, in VASP, 2 runs (32 atoms): 661 to 829 s each on 32 vCPUs (AMD EPYC, Intel Xeon).", "r²SCAN+rVV10 single point of a slab, in VASP, 4 runs (32 atoms): 971 to 2,203 s each on 32 vCPUs (AMD EPYC, Intel Xeon).", "r²SCAN+rVV10 single point of a partly opened cut, in VASP, 2 runs (32 atoms): 972 to 2,297 s each on 32 vCPUs (AMD EPYC).", "r²SCAN relaxation of the crystal with its guest, in VASP (32 atoms): 617 s on 32 vCPUs (AMD EPYC).", "r²SCAN trial of moments, in VASP (32 atoms): 806 s on 32 vCPUs (Intel Xeon)."]}